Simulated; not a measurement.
{"material": "P6₃cm YInO₃(11-20) on I-42d CdGeAs₂(100)", "family": "junctions of semiconductors and insulators", "design": {"substrate": "CdGeAs2", "film": "YInO3", "fit": 1}, "method": "One abrupt interface between two stoichiometric slabs in vacuum, at 0 K, with the film strained to the substrate. Indices are on the axes of each space group's standard setting. Each crystal was relaxed beforehand in r²SCAN+rVV10 in VASP. The learned potential PET-MAD ranked its faces and endings, and with D3 chose the arrangement, and but for magnetic metals and some other magnets set the film's thinning and inner displacements and each slab's far face, which DFT holds as they are. r²SCAN+rVV10 in our DFT code (PAW, 480 eV, dipole correction) relaxed up to 6 Å on each side of the interface, and the same atoms of each slab alone, for up to three pairs of endings. The values are those of the pair with the highest work of separation less the cost of its two cuts, which is the potential's less what the bare slabs gain in DFT. Band edges are those of the unstrained bulk crystals in HSE06, plus any spin–orbit shift from r²SCAN in VASP, lined up by the atoms' potentials in each slab's middle, and followed to the interface along any field there.", "check_against_measurements": {"summary": "The valence offsets were compared with published measurements on 103 pairs, whatever face was measured, and the conduction offsets on 40, many of them derived from measured gaps. They were 0.91 and 0.93 eV off (root mean square). Half of the valence offsets were within 0.38 eV, but 19 missed by over 1 eV, and the worst by 3.9 eV. Sorted afterwards, those with a face that is said to be made neutral by a partly filled plane, or with a warning of a field, did no better than predicting no change, and those with a gap of over 6 eV were about 1.2 eV off. The work and the dipole are unchecked. About a fifth of the library was added after this comparison: most of its magnets, ordered alloys and semimetals, every crystal of over 24 atoms, and those with Pr, Nd or a noble gas.", "properties": {"valence offset": {"bar": "missed, with a mean error in a change of 0.92 eV, against a bar of 0.35 and 1.76 for predicting no change", "least_change_taken_as_resolved": "0.95 eV"}, "conduction offset": {"bar": "missed, with a mean error in a change of 0.70 eV, against a bar of 0.35 and 1.42 for predicting no change", "least_change_taken_as_resolved": "0.95 eV"}}}, "warnings": ["Only those faces of YInO₃ that have small cells were tried, so it may have one of lower energy.", "Nothing tests how far the two crystals would react in time, or whether this interface could be grown. Other faces, endings or oxygen contents can give very different values."], "caution": "Some of these results are doubtful; see the notes after them.", "substrate": {"formula": "CdGeAs2", "space_group": "I-42d", "lattice_lengths_A": [5.96, 5.96, 11.266], "face": "(100)", "cells_in_the_ending": 1, "outer_planes_before_relaxing": "CdGe, As₃ at 1.4 Å, As at 1.7 Å, Cd₂Ge₂ at 3.0 Å (the cut goes through a plane of Cd₂Ge₂, and leaves it partly filled, with CdGe)", "on_the_relaxed_bare_face": "each element's outermost atom lies at a depth of 0.0 Å for Ge, 1.3 Å for Cd and 1.5 Å for As", "hse06_gap_eV": 0.45, "r2scan_rvv10_gap_without_spin_orbit_coupling_eV": 0.15, "spin_orbit_coupling_included": true, "bare_ionisation_energy_eV": 4.57, "bare_electron_affinity_eV": 4.12}, "film": {"formula": "YInO3", "space_group": "P6_3cm", "lattice_lengths_A": [6.275, 6.275, 12.263], "face": "(11-20)", "cells_in_the_ending": 1, "outer_planes_before_relaxing": "In₃O₅, O at 0.4 Å, Y₆O₆ at 1.2 Å, In₃O₅ at 2.2 Å", "on_the_relaxed_bare_face": "each element's outermost atom lies at a depth of 0.0 Å for O, 0.2 Å for In and 1.2 Å for Y", "note": "The lattice lengths are the unstrained crystal's, and the bare levels the strained film's.", "hse06_gap_eV": 3.57, "r2scan_rvv10_gap_without_spin_orbit_coupling_eV": 2.59, "spin_orbit_coupling_included": true, "bare_ionisation_energy_eV": 6.82, "bare_electron_affinity_eV": 3.25}, "fit": "1 cell of YInO₃(11-20) on 2 of CdGeAs₂(100), with [1-100] along [001], in 134.3 Å² and 308 atoms; the film is strained by +3.6% and −2.8% in the plane and −0.4% along its normal", "values": {"valence_offset_eV": -2.65, "conduction_offset_eV": 0.47, "work_of_separation_J_per_m2": 0.88, "shortest_distance_across_A": 1.8, "interface_dipole_eV": -0.39, "alignment": "straddling (type I), with the lower conduction edge in CdGeAs₂ and the higher valence edge in CdGeAs₂"}, "standard_errors": {}, "definitions": {"valence_offset_eV": "The film's valence edge less the substrate's.", "conduction_offset_eV": "The film's conduction edge less the substrate's.", "work_of_separation_J_per_m2": "The energy to part the interface into two relaxed slabs, with the film still strained.", "shortest_distance_across_A": "The shortest distance between an atom of the substrate and one of the film.", "interface_dipole_eV": "How far joining raises the film's levels against the substrate's, from where a common vacuum level puts them."}, "search": ["the learned potential PET-MAD, with D3's dispersion, relaxed 64 placings of 2 pairs of endings, and has a work of separation of 0.91 J/m² for this one", "CdGeAs₂ ends, before relaxing and in one cell of its face, in CdGe, As₃ at 1.4 Å, As at 1.7 Å, Cd₂Ge₂ at 3.0 Å (the cut goes through a plane of Cd₂Ge₂, and leaves it partly filled, with CdGe)", "YInO₃ ends, before relaxing and in one cell of its face, in In₃O₅, O at 0.4 Å, Y₆O₆ at 1.2 Å, In₃O₅ at 2.2 Å"], "other_endings": ["in the same DFT with CdGeAs₂ ending in As₂, Cd₂Ge₂ at 1.5 Å, As₃ at 2.9 Å (the cut goes through a plane of As₄, and leaves it partly filled, with As₂), which ranks 0.29 J/m² behind: valence offset −2.28 eV, conduction offset +0.85 eV, dipole −0.42 eV and work of separation 0.56 J/m², with a bare ionisation energy of 4.97 eV for CdGeAs₂ and O–As nearest across (its joined cell's furthest atom, of As, moved 1.46 Å; less sure, for a rearranged joined cell)"], "bonding": "shortest distance across 1.80 Å (O–Ge, the film's atom first); contacts within 1.17 times their covalent radii and 0.7 Å of both atoms' shortest: O–Ge 1.5 per nm² at 1.80–1.81 Å, O–Cd 1.5 per nm² at 2.25–2.28 Å, In–As 2.2 per nm² at 2.67–3.02 Å, Y–As 0.7 per nm² at 3.57 Å", "structure": {"cell_A": [[0.0, 11.266, 0.0], [-11.92, 0.0, 0.0], [0.0, 0.0, 56.0]], "symbols": "Cd Ge As As As As Cd Cd Ge Ge As As As As Cd Cd Ge Ge As As As As Cd Cd Ge Ge As As As As Cd Cd Ge Ge As As As As Cd Cd Ge Ge As As As As Cd Cd Ge Ge As As As As Cd Cd Ge Ge As As As As Cd Ge Cd Ge As As As As Cd Cd Ge Ge As As As As Cd Cd Ge Ge As As As As Cd Cd Ge Ge As As As As Cd Cd Ge Ge As As As As Cd Cd Ge Ge As As As As Cd Cd Ge Ge As As As As Cd Cd Ge Ge As As As As Cd Ge O O O In In In O O O Y Y Y Y Y Y O O O O O O O O O In In In O O O O O O In In In O O O Y Y Y Y Y Y O O O O O O O O O In In In O O O O O O In In In O O O Y Y Y Y Y Y O O O O O O O O O In In In O O O O O O In In In O O O Y Y Y Y Y Y O O O O O O O O O In In In O O O O O O In In In O O O Y Y Y Y Y Y O O O O O O O O O In In In O O O O O O In In In O O O Y Y Y Y Y Y O O O O O O O O O In In In O O O", "substrate_atoms": 128, "positions_from_the_learned_potential_A": [[-2.93, 8.52, 7.88], [-3.58, 1.93, 6.53], [-3.74, 3.55, 8.26], [-2.01, 1.73, 8.41], [-1.0, 6.93, 8.1], [-4.76, 10.2, 8.42], [-11.82, 2.87, 9.76], [-2.79, 5.8, 9.72], [-0.07, 8.48, 9.73], [-3.06, 0.02, 9.86], [-1.52, 9.88, 11.13], [-4.64, 7.05, 11.22], [-4.35, 1.42, 11.36], [-1.48, 4.24, 11.41], [-2.98, 8.45, 12.76], [-0.0, 11.27, 12.76], [-2.98, 2.82, 12.76], [-0.0, 5.63, 12.76], [-4.47, 4.22, 14.08], [-1.66, 1.41, 14.25], [-1.32, 7.04, 14.25], [-4.47, 9.86, 14.42], [-0.0, 2.82, 15.74], [-2.98, 5.63, 15.74], [-0.0, 8.45, 15.74], [-2.98, 11.27, 15.74], [-1.49, 9.86, 17.06], [-4.64, 7.04, 17.23], [-4.3, 1.41, 17.23], [-1.49, 4.22, 17.4], [-2.98, 8.45, 18.72], [-0.0, 11.27, 18.72], [-2.98, 2.82, 18.72], [-0.0, 5.63, 18.72], [-4.47, 4.22, 20.04], [-1.66, 1.41, 20.21], [-1.32, 7.04, 20.21], [-4.47, 9.86, 20.38], [-0.0, 2.82, 21.7], [-2.98, 5.63, 21.7], [-0.0, 8.45, 21.7], [-2.98, 11.27, 21.7], [-1.49, 9.86, 23.02], [-4.64, 7.04, 23.19], [-4.3, 1.41, 23.19], [-1.49, 4.22, 23.36], [-2.98, 8.45, 24.68], [-0.0, 11.27, 24.68], [-2.98, 2.82, 24.68], [-0.0, 5.63, 24.68], [-4.52, 4.2, 26.0], [-1.58, 1.43, 26.12], [-1.27, 7.09, 26.15], [-4.5, 9.86, 26.26], [-11.69, 2.66, 27.65], [-3.04, 5.74, 27.48], [-11.9, 8.43, 27.76], [-2.95, 11.23, 27.52], [-1.69, 9.75, 29.01], [-4.51, 7.24, 29.12], [-3.85, 1.68, 28.95], [-1.97, 3.92, 29.06], [-5.92, 0.33, 29.69], [-5.86, 5.38, 29.76], [-8.89, 8.52, 7.88], [-9.54, 1.93, 6.53], [-9.7, 3.55, 8.26], [-7.97, 1.73, 8.41], [-6.96, 6.93, 8.1], [-10.72, 10.2, 8.42], [-5.86, 2.87, 9.76], [-8.75, 5.8, 9.72], [-6.03, 8.48, 9.73], [-9.02, 0.02, 9.86], [-7.48, 9.88, 11.13], [-10.6, 7.05, 11.22], [-10.31, 1.42, 11.36], [-7.44, 4.24, 11.41], [-8.94, 8.45, 12.76], [-5.96, 11.27, 12.76], [-8.94, 2.82, 12.76], [-5.96, 5.63, 12.76], [-10.43, 4.22, 14.08], [-7.62, 1.41, 14.25], [-7.28, 7.04, 14.25], [-10.43, 9.86, 14.42], [-5.96, 2.82, 15.74], [-8.94, 5.63, 15.74], [-5.96, 8.45, 15.74], [-8.94, 11.27, 15.74], [-7.45, 9.86, 17.06], [-10.6, 7.04, 17.23], [-10.26, 1.41, 17.23], [-7.45, 4.22, 17.4], [-8.94, 8.45, 18.72], [-5.96, 11.27, 18.72], [-8.94, 2.82, 18.72], [-5.96, 5.63, 18.72], [-10.43, 4.22, 20.04], [-7.62, 1.41, 20.21], [-7.28, 7.04, 20.21], [-10.43, 9.86, 20.38], [-5.96, 2.82, 21.7], [-8.94, 5.63, 21.7], [-5.96, 8.45, 21.7], [-8.94, 11.27, 21.7], [-7.45, 9.86, 23.02], [-10.6, 7.04, 23.19], [-10.26, 1.41, 23.19], [-7.45, 4.22, 23.36], [-8.94, 8.45, 24.68], [-5.96, 11.27, 24.68], [-8.94, 2.82, 24.68], [-5.96, 5.63, 24.68], [-10.39, 4.29, 26.04], [-7.64, 1.36, 26.16], [-7.31, 7.03, 26.21], [-10.46, 9.84, 26.36], [-6.11, 2.88, 27.68], [-8.9, 5.63, 27.85], [-6.0, 8.53, 27.65], [-9.0, 0.0, 27.71], [-7.61, 9.75, 29.09], [-10.56, 7.16, 29.42], [-9.87, 1.62, 29.29], [-7.7, 3.97, 29.55], [-0.16, 0.45, 29.72], [-0.27, 5.44, 29.76], [-10.83, 10.54, 49.47], [-6.92, 6.9, 49.35], [-6.92, 2.91, 49.35], [-8.82, 10.54, 49.23], [-8.92, 6.79, 49.22], [-8.92, 3.02, 49.22], [-10.93, 6.69, 49.31], [-10.93, 3.13, 49.31], [-6.83, 10.54, 49.22], [-6.26, 4.91, 48.2], [-0.13, 4.91, 48.28], [-5.75, 1.19, 48.23], [-11.59, 8.71, 48.24], [-5.75, 8.62, 48.23], [-11.59, 1.11, 48.24], [-2.39, 4.91, 48.21], [-8.61, 4.91, 48.22], [-3.43, 1.16, 48.24], [-9.2, 8.67, 48.23], [-3.43, 8.65, 48.24], [-9.2, 1.15, 48.22], [-0.89, 10.54, 47.5], [-5.02, 3.26, 47.37], [-5.02, 6.56, 47.37], [-2.92, 3.03, 47.39], [-2.92, 6.79, 47.39], [-2.99, 10.54, 47.4], [-0.84, 2.79, 47.24], [-0.84, 7.03, 47.24], [-5.1, 10.54, 47.13], [-11.01, 4.91, 46.37], [-6.83, 1.35, 46.28], [-6.83, 8.46, 46.29], [-8.94, 4.91, 46.14], [-8.87, 1.16, 46.14], [-8.87, 8.66, 46.14], [-10.95, 0.97, 46.11], [-10.95, 8.85, 46.11], [-6.88, 4.91, 46.02], [-6.11, 10.54, 45.18], [-0.24, 10.54, 45.19], [-5.67, 6.77, 45.18], [-11.75, 3.02, 45.19], [-5.67, 3.03, 45.18], [-11.75, 6.8, 45.19], [-2.6, 10.55, 45.19], [-8.49, 10.54, 45.21], [-3.23, 6.79, 45.18], [-9.27, 3.03, 45.21], [-3.23, 3.03, 45.18], [-9.27, 6.79, 45.21], [-0.9, 4.92, 44.34], [-5.0, 8.8, 44.25], [-5.0, 0.99, 44.24], [-2.94, 8.67, 44.15], [-2.94, 1.16, 44.14], [-2.94, 4.91, 44.15], [-0.9, 8.51, 44.07], [-0.89, 1.33, 44.07], [-5.0, 4.89, 43.99], [-10.96, 10.53, 43.26], [-6.85, 6.96, 43.19], [-6.86, 2.88, 43.18], [-8.9, 10.54, 43.11], [-8.9, 6.79, 43.11], [-8.9, 3.04, 43.11], [-10.96, 6.62, 43.01], [-10.96, 3.17, 43.01], [-6.86, 10.55, 42.92], [-6.15, 4.91, 42.06], [-0.19, 4.91, 42.06], [-5.73, 1.14, 42.06], [-11.69, 8.66, 42.07], [-5.73, 8.65, 42.06], [-11.69, 1.15, 42.07], [-2.57, 4.92, 42.02], [-8.53, 4.92, 42.1], [-3.26, 1.15, 42.02], [-9.22, 8.66, 42.1], [-3.26, 8.66, 42.02], [-9.23, 1.15, 42.1], [-0.9, 10.55, 41.21], [-5.0, 3.17, 41.12], [-5.0, 6.62, 41.12], [-2.94, 3.04, 41.02], [-2.94, 6.79, 41.02], [-2.94, 10.54, 41.02], [-0.9, 2.88, 40.94], [-0.89, 6.96, 40.94], [-5.0, 10.53, 40.87], [-10.96, 4.89, 40.13], [-6.85, 1.33, 40.06], [-6.86, 8.52, 40.06], [-8.9, 4.91, 39.98], [-8.9, 1.16, 39.99], [-8.9, 8.67, 39.98], [-10.96, 0.99, 39.88], [-10.96, 8.8, 39.88], [-6.86, 4.92, 39.79], [-6.15, 10.54, 38.94], [-0.19, 10.54, 38.94], [-5.73, 6.78, 38.93], [-11.69, 3.02, 38.94], [-5.73, 3.02, 38.93], [-11.69, 6.78, 38.94], [-2.57, 10.55, 38.9], [-8.53, 10.55, 38.98], [-3.26, 6.78, 38.9], [-9.22, 3.02, 38.98], [-3.26, 3.02, 38.9], [-9.23, 6.78, 38.98], [-0.9, 4.92, 38.08], [-5.0, 8.8, 37.99], [-5.0, 0.99, 37.99], [-2.94, 8.67, 37.9], [-2.94, 1.16, 37.89], [-2.94, 4.91, 37.9], [-0.9, 8.51, 37.82], [-0.89, 1.33, 37.81], [-5.0, 4.89, 37.74], [-10.96, 10.53, 37.01], [-6.85, 6.96, 36.94], [-6.86, 2.88, 36.93], [-8.9, 10.54, 36.86], [-8.9, 6.79, 36.86], [-8.9, 3.04, 36.85], [-10.96, 6.64, 36.75], [-10.97, 3.18, 36.74], [-6.86, 10.54, 36.68], [-6.18, 4.91, 35.84], [-0.17, 4.91, 35.82], [-5.77, 1.17, 35.86], [-11.66, 8.67, 35.87], [-5.75, 8.65, 35.87], [-11.66, 1.15, 35.85], [-2.55, 4.89, 35.75], [-8.54, 4.91, 35.82], [-3.28, 1.18, 35.76], [-9.2, 8.66, 35.87], [-3.27, 8.65, 35.75], [-9.22, 1.15, 35.85], [-0.96, 10.55, 34.99], [-4.99, 3.22, 34.83], [-4.95, 6.6, 34.88], [-2.93, 3.03, 34.74], [-2.88, 6.77, 34.74], [-3.01, 10.55, 34.78], [-0.88, 2.84, 34.63], [-0.85, 6.97, 34.71], [-5.06, 10.55, 34.7], [-11.06, 4.9, 33.86], [-6.84, 1.4, 33.88], [-6.81, 8.4, 33.86], [-8.94, 4.92, 33.65], [-8.9, 1.12, 33.68], [-8.88, 8.68, 33.72], [-11.0, 0.93, 33.64], [-10.96, 8.95, 33.69], [-6.82, 4.93, 33.5], [-6.16, 10.49, 32.85], [-0.36, 10.52, 32.86], [-5.66, 6.81, 32.85], [-11.59, 2.94, 32.79], [-5.8, 3.01, 32.79], [-11.58, 6.93, 32.82], [-2.71, 10.63, 32.65], [-8.38, 10.53, 32.89], [-3.24, 6.56, 32.6], [-9.32, 3.01, 32.85], [-3.31, 3.05, 32.61], [-9.31, 6.82, 32.87], [-0.49, 5.14, 31.53], [-4.97, 8.8, 31.92], [-5.23, 0.98, 31.74], [-2.98, 8.64, 31.59], [-3.07, 1.17, 31.51], [-2.85, 4.79, 31.46], [-0.99, 8.51, 31.86], [-0.95, 1.31, 31.62], [-5.05, 4.87, 31.29]], "relaxed_positions_A": [[-2.93, 8.52, 7.88], [-3.58, 1.93, 6.53], [-3.74, 3.55, 8.26], [-2.01, 1.73, 8.41], [-1.0, 6.93, 8.1], [-4.76, 10.2, 8.42], [-11.82, 2.87, 9.76], [-2.79, 5.8, 9.72], [-0.07, 8.48, 9.73], [-3.06, 0.02, 9.86], [-1.52, 9.88, 11.13], [-4.64, 7.05, 11.22], [-4.35, 1.42, 11.36], [-1.48, 4.24, 11.41], [-2.98, 8.45, 12.76], [0.0, 11.27, 12.76], [-2.98, 2.82, 12.76], [0.0, 5.63, 12.76], [-4.47, 4.22, 14.08], [-1.66, 1.41, 14.25], [-1.32, 7.04, 14.25], [-4.47, 9.86, 14.42], [0.0, 2.82, 15.74], [-2.98, 5.63, 15.74], [0.0, 8.45, 15.74], [-2.98, 11.27, 15.74], [-1.49, 9.86, 17.06], [-4.64, 7.04, 17.23], [-4.3, 1.41, 17.23], [-1.49, 4.22, 17.4], [-2.98, 8.45, 18.72], [0.0, 11.27, 18.72], [-2.98, 2.82, 18.72], [0.0, 5.63, 18.72], [-4.47, 4.22, 20.04], [-1.66, 1.41, 20.21], [-1.32, 7.04, 20.21], [-4.47, 9.86, 20.38], [0.0, 2.82, 21.7], [-2.98, 5.63, 21.7], [0.0, 8.45, 21.7], [-2.98, 11.27, 21.7], [-1.49, 9.86, 23.02], [-4.64, 7.04, 23.19], [-4.3, 1.41, 23.19], [-1.49, 4.22, 23.36], [-2.98, 8.45, 24.68], [0.0, 11.27, 24.68], [-2.98, 2.82, 24.68], [0.0, 5.63, 24.68], [-4.53, 4.19, 26.0], [-1.62, 1.4, 26.12], [-1.25, 7.11, 26.15], [-4.52, 9.84, 26.27], [-11.72, 2.62, 27.61], [-3.07, 5.8, 27.44], [-11.87, 8.43, 27.74], [-2.98, 11.21, 27.53], [-1.69, 9.72, 29.0], [-4.55, 7.23, 29.14], [-3.84, 1.68, 28.94], [-1.93, 4.04, 29.05], [-5.91, 0.35, 29.68], [-5.89, 5.36, 29.78], [-8.89, 8.52, 7.88], [-9.54, 1.93, 6.53], [-9.7, 3.55, 8.26], [-7.97, 1.73, 8.41], [-6.96, 6.93, 8.1], [-10.72, 10.2, 8.42], [-5.86, 2.87, 9.76], [-8.75, 5.8, 9.72], [-6.03, 8.48, 9.73], [-9.02, 0.02, 9.86], [-7.48, 9.88, 11.13], [-10.6, 7.05, 11.22], [-10.31, 1.42, 11.36], [-7.44, 4.24, 11.41], [-8.94, 8.45, 12.76], [-5.96, 11.27, 12.76], [-8.94, 2.82, 12.76], [-5.96, 5.63, 12.76], [-10.43, 4.22, 14.08], [-7.62, 1.41, 14.25], [-7.28, 7.04, 14.25], [-10.43, 9.86, 14.42], [-5.96, 2.82, 15.74], [-8.94, 5.63, 15.74], [-5.96, 8.45, 15.74], [-8.94, 11.27, 15.74], [-7.45, 9.86, 17.06], [-10.6, 7.04, 17.23], [-10.26, 1.41, 17.23], [-7.45, 4.22, 17.4], [-8.94, 8.45, 18.72], [-5.96, 11.27, 18.72], [-8.94, 2.82, 18.72], [-5.96, 5.63, 18.72], [-10.43, 4.22, 20.04], [-7.62, 1.41, 20.21], [-7.28, 7.04, 20.21], [-10.43, 9.86, 20.38], [-5.96, 2.82, 21.7], [-8.94, 5.63, 21.7], [-5.96, 8.45, 21.7], [-8.94, 11.27, 21.7], [-7.45, 9.86, 23.02], [-10.6, 7.04, 23.19], [-10.26, 1.41, 23.19], [-7.45, 4.22, 23.36], [-8.94, 8.45, 24.68], [-5.96, 11.27, 24.68], [-8.94, 2.82, 24.68], [-5.96, 5.63, 24.68], [-10.4, 4.27, 26.03], [-7.64, 1.36, 26.17], [-7.31, 7.02, 26.22], [-10.45, 9.86, 26.37], [-6.13, 2.9, 27.69], [-8.91, 5.59, 27.84], [-6.02, 8.53, 27.66], [-9.0, 0.01, 27.73], [-7.62, 9.75, 29.12], [-10.52, 7.19, 29.42], [-9.9, 1.61, 29.31], [-7.72, 3.94, 29.6], [-0.17, 0.42, 29.72], [-0.28, 5.54, 29.8], [-10.81, 10.54, 49.46], [-6.91, 6.9, 49.34], [-6.91, 2.91, 49.34], [-8.81, 10.54, 49.22], [-8.91, 6.79, 49.21], [-8.9, 3.02, 49.21], [-10.91, 6.68, 49.31], [-10.91, 3.13, 49.3], [-6.81, 10.54, 49.21], [-6.25, 4.9, 48.19], [-0.11, 4.91, 48.27], [-5.73, 1.19, 48.23], [-11.57, 8.71, 48.23], [-5.73, 8.62, 48.23], [-11.57, 1.11, 48.23], [-2.37, 4.91, 48.2], [-8.6, 4.9, 48.21], [-3.41, 1.16, 48.23], [-9.18, 8.66, 48.22], [-3.41, 8.65, 48.23], [-9.18, 1.15, 48.22], [-0.87, 10.54, 47.49], [-5.0, 3.26, 47.36], [-5.0, 6.55, 47.36], [-2.9, 3.03, 47.38], [-2.9, 6.78, 47.38], [-2.97, 10.54, 47.39], [-0.82, 2.79, 47.23], [-0.82, 7.03, 47.23], [-5.08, 10.54, 47.12], [-10.99, 4.91, 46.36], [-6.81, 1.35, 46.28], [-6.81, 8.46, 46.28], [-8.92, 4.91, 46.13], [-8.85, 1.16, 46.13], [-8.85, 8.66, 46.14], [-10.93, 0.97, 46.1], [-10.93, 8.85, 46.11], [-6.86, 4.91, 46.01], [-6.09, 10.53, 45.17], [-0.22, 10.54, 45.18], [-5.65, 6.77, 45.17], [-11.73, 3.02, 45.18], [-5.66, 3.03, 45.17], [-11.73, 6.8, 45.18], [-2.58, 10.54, 45.18], [-8.47, 10.54, 45.21], [-3.21, 6.79, 45.17], [-9.25, 3.03, 45.2], [-3.21, 3.02, 45.17], [-9.25, 6.79, 45.2], [-0.88, 4.92, 44.33], [-4.98, 8.8, 44.24], [-4.98, 0.99, 44.24], [-2.92, 8.66, 44.14], [-2.92, 1.15, 44.13], [-2.92, 4.9, 44.14], [-0.88, 8.51, 44.06], [-0.87, 1.32, 44.06], [-4.98, 4.89, 43.99], [-10.94, 10.52, 43.25], [-6.83, 6.96, 43.18], [-6.84, 2.88, 43.17], [-8.88, 10.54, 43.1], [-8.88, 6.79, 43.1], [-8.88, 3.03, 43.1], [-10.94, 6.62, 43.0], [-10.94, 3.17, 43.0], [-6.84, 10.55, 42.91], [-6.13, 4.91, 42.05], [-0.17, 4.91, 42.06], [-5.71, 1.14, 42.05], [-11.67, 8.65, 42.06], [-5.72, 8.65, 42.05], [-11.67, 1.14, 42.06], [-2.55, 4.92, 42.02], [-8.51, 4.92, 42.1], [-3.25, 1.15, 42.01], [-9.21, 8.65, 42.1], [-3.25, 8.65, 42.02], [-9.21, 1.15, 42.1], [-0.88, 10.55, 41.2], [-4.98, 3.17, 41.11], [-4.98, 6.62, 41.11], [-2.92, 3.03, 41.01], [-2.92, 6.79, 41.01], [-2.92, 10.54, 41.01], [-0.88, 2.88, 40.94], [-0.87, 6.96, 40.93], [-4.98, 10.52, 40.86], [-10.94, 4.89, 40.12], [-6.83, 1.33, 40.05], [-6.84, 8.51, 40.05], [-8.88, 4.9, 39.97], [-8.88, 1.15, 39.98], [-8.88, 8.67, 39.97], [-10.94, 0.99, 39.88], [-10.94, 8.8, 39.87], [-6.84, 4.92, 39.78], [-6.13, 10.54, 38.93], [-0.17, 10.54, 38.93], [-5.71, 6.77, 38.93], [-11.67, 3.02, 38.93], [-5.72, 3.02, 38.92], [-11.67, 6.78, 38.93], [-2.55, 10.55, 38.89], [-8.51, 10.55, 38.97], [-3.25, 6.78, 38.89], [-9.21, 3.02, 38.97], [-3.25, 3.02, 38.89], [-9.21, 6.78, 38.97], [-0.88, 4.92, 38.08], [-4.98, 8.8, 37.99], [-4.98, 0.99, 37.98], [-2.92, 8.66, 37.89], [-2.92, 1.15, 37.88], [-2.92, 4.9, 37.89], [-0.88, 8.51, 37.81], [-0.87, 1.32, 37.81], [-4.98, 4.89, 37.73], [-10.94, 10.52, 37.0], [-6.83, 6.96, 36.93], [-6.84, 2.88, 36.92], [-8.88, 10.54, 36.85], [-8.88, 6.79, 36.85], [-8.88, 3.03, 36.85], [-10.94, 6.64, 36.77], [-10.95, 3.17, 36.76], [-6.83, 10.54, 36.69], [-6.16, 4.9, 35.82], [-0.15, 4.9, 35.82], [-5.75, 1.17, 35.84], [-11.65, 8.67, 35.85], [-5.73, 8.65, 35.85], [-11.65, 1.14, 35.83], [-2.53, 4.89, 35.75], [-8.52, 4.91, 35.82], [-3.27, 1.17, 35.76], [-9.18, 8.66, 35.86], [-3.26, 8.64, 35.74], [-9.21, 1.15, 35.85], [-0.94, 10.54, 34.99], [-4.98, 3.2, 34.84], [-4.93, 6.61, 34.87], [-2.91, 3.03, 34.74], [-2.87, 6.77, 34.72], [-2.99, 10.55, 34.76], [-0.86, 2.84, 34.65], [-0.83, 6.97, 34.73], [-5.05, 10.55, 34.7], [-11.04, 4.89, 33.88], [-6.84, 1.42, 33.89], [-6.79, 8.39, 33.86], [-8.91, 4.91, 33.64], [-8.89, 1.12, 33.67], [-8.86, 8.68, 33.7], [-10.99, 0.93, 33.64], [-10.94, 8.95, 33.7], [-6.8, 4.92, 33.51], [-6.13, 10.49, 32.83], [-0.34, 10.52, 32.84], [-5.64, 6.8, 32.82], [-11.58, 2.94, 32.77], [-5.77, 3.01, 32.78], [-11.57, 6.92, 32.83], [-2.69, 10.63, 32.64], [-8.35, 10.53, 32.88], [-3.22, 6.54, 32.59], [-9.33, 3.01, 32.84], [-3.3, 3.05, 32.61], [-9.3, 6.81, 32.87], [-0.43, 5.12, 31.55], [-4.94, 8.79, 31.95], [-5.21, 0.99, 31.75], [-2.96, 8.64, 31.52], [-3.05, 1.17, 31.49], [-2.85, 4.79, 31.45], [-0.98, 8.49, 31.89], [-0.93, 1.31, 31.63], [-5.04, 4.85, 31.28]], "largest_force_eV_per_A": 0.051}, "notes_on_the_results": {"known_limit": "Our DFT code often warns that a k-mesh, which is shifted off Γ, lacks the crystal's symmetry. For 107 bulk crystals with that warning, the HSE06 gaps were within 0.1 eV of VASP's. Its effect on the slabs is untested. ", "warnings": ["CdGeAs₂'s bare levels, and so the dipole, are those of its partly filled plane, and may be far from a real surface's. So may the line-up, where the crystals hardly bond.", "Alone, the slab of CdGeAs₂ has rearranged, moving an atom of Ge by 1.3 Å. Its bare levels are that slab's, and the work is measured against it."]}, "run_times": ["structure search with the learned potential PET-MAD and D3 (308 atoms): 1,668 s on 16 vCPUs (AMD EPYC).", "r²SCAN+rVV10 potentials and edges of a bulk crystal in our DFT code, 2 runs (8 to 30 atoms): 8 to 14 s each on 16 vCPUs (AMD EPYC, Intel Xeon).", "HSE06 band edges of a bulk crystal in our DFT code (8 atoms): 21 s on 16 vCPUs (AMD EPYC).", "HSE06 band edges of a bulk crystal in our DFT code (30 atoms): 16 s on 60 vCPUs (AMD EPYC).", "r²SCAN+rVV10 relaxation of a slab in our DFT code, 5 runs (128 to 308 atoms): 151 to 4,888 s each on 16 vCPUs (AMD EPYC).", "r²SCAN+rVV10 single point of a slab in our DFT code, 5 runs (128 to 308 atoms): 113 to 759 s each on 16 vCPUs (AMD EPYC)."]}